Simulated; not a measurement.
{"reaction": "Mo(CH2CHCH2)Cp(CO) + Cl2 → Mo(CH2CHCH2)CpCl2(CO)", "what": "Oxidative addition in the gas: the metal inserts into the Cl–Cl bond of Cl2.", "abbreviations": {"Cp": "cyclopentadienyl, C5H5", "CH2CHCH2": "allyl"}, "about": "One reaction of two uncharged molecules in the gas. The first is a precursor for atomic layer or chemical vapour deposition, a fragment of one or the product of its earlier exchanges, and the other a co-reactant, etchant, by-product or radical that it may meet. Such reactions run where doses overlap, and are only analogues of those on a surface. The reaction was listed by rule, so the same pair may react faster in another way, and its molecules may never have been made. Each is taken as a monomer, though some, such as BH3 and many of Al's, dimerise. Formulas show which atoms are joined, and no multiple bonds.", "method": {"program": "PySCF 2.15.1, in Gaussian basis sets with density fitting. Elements beyond Kr have scalar-relativistic core potentials, and lighter ones no relativity.", "search": "The learned potential OrbMol-v2 searched each molecule's shapes, conformers and spins. It sought the path from random guesses with the bonds half made, and by drawing the free molecules together, and followed each saddle down on both sides. Isomers of one complex are taken to interconvert freely.", "structures": "The lowest few forms of each molecule and the lowest path's saddles were relaxed in ωB97X-D3(BJ), in def2-TZVP with def2-SVP on C and H. So were that path's intermediates, and the reactants' complex and the deepest one where the potential binds them by over 34 kJ/mol, in one whole spin. That functional also gave the harmonic vibrations (by finite differences), the dipoles, the Mayer bond orders and the Hirshfeld charges, whose free atoms are spherical, spin-restricted Hartree–Fock ones.", "energies": "Single points on those structures in def2-TZVPD, with no counterpoise correction. ωB97M-V is the main method, and each molecule has the spin that is lowest in it. Open shells are unrestricted, and so is a singlet saddle, pair's complex or molecule with a partly filled d shell, where ωB97X-D3(BJ) finds that lower. Those states were tested for stability only in that functional, from which the others start. The d⁰ molecules of Cr, Ru and Os were tested too, unless a doubt says otherwise, but are taken as open shells only where all four functionals prefer that by 8 kJ/mol or more, since exact exchange favours it. Other singlet molecules are restricted and untested. r²SCAN has no exact exchange, and usually puts barriers too low. Spin–orbit coupling is left out, but for the levels of free O, OH and halogen atoms, which are from separate first-order PBE0 runs in our DFT code.", "thermal_terms": "Ideal gases at 1 bar, of rigid rotors with unscaled harmonic vibrations, each in one conformer. The entropy of modes under about 100 cm⁻¹ is damped by Grimme's formula. All the methods share these terms."}, "known_errors": ["Against measurements on small molecules, ωB97M-V missed three of our five marks. Its reaction enthalpies are off by 7 kJ/mol on average (8%) in 27 cases with no transition metal, which passed, and by 20 (24%) in 14 with one, which missed. Its 16 rates of abstraction are off threefold on average, which passed. Its 12 other rates are off twentyfold, and their changes between like cases by 106%, which missed. The worst are its only two of transition metals: Ti(NMe2)4 with NH3 is ten million times too slow, for no known reason, and Fe(CO)4 with H2, which changes spin, 20,000 times too fast. Its 20 activation energies are off by 7 kJ/mol (42%), which missed. In that order CCSD(T), which lacks that Ti case, is off by 6%, 16%, elevenfold, eightfold and 21%. Four more cases have no calculated rate. Nearly all the rates are of silanes and germanes, and none is of Mo, W, Ru, Rh or Ir, nor of an exchange between centres, a silylation, an addition to an oxo or a transfer of O.", "In 47 random cases with a rate, most of them small, a separate search from other random starts gave one over ten times higher in 1 (2%), by 300,000 times, and over ten times lower in 2.", "DFT refines only the potential's lowest saddle for a stage, unless that fails. "], "molecules": {"Mo(CH2CHCH2)Cp(CO)": {"spin": "singlet", "other_spins_over_it_kJ_mol": {"triplet": {"ωB97M-V": 10.3, "PW6B95-D3(BJ)": 19.9, "PBE0-D3(BJ)": 11.0, "r²SCAN-D4": 9.8}}, "charges_e": ["Mo +0.43"], "dipole_D": 2.47, "symmetry_number": 1}, "Cl2": {"spin": "singlet", "reacting_bonds": ["Cl–Cl 1.98 Å, order 1.10"], "charges_e": ["Cl -0.00"], "dipole_D": 0.0, "symmetry_number": 2}, "Mo(CH2CHCH2)CpCl2(CO)": {"spin": "singlet", "reacting_bonds": ["Mo–Cl 2.47 Å, order 0.86", "Mo–Cl 2.44 Å, order 0.99"], "charges_e": ["Mo +0.48"], "dipole_D": 7.69, "symmetry_number": 1}}, "the_parted_bond_in_the_product": "Cl–Cl 3.24 Å, order 0.00", "reaction_enthalpy_at_298_K_kJ_mol": {"ωB97M-V": -349.5, "PW6B95-D3(BJ)": -350.9, "PBE0-D3(BJ)": -346.2, "r²SCAN-D4": -360.4, "range": "14.2 kJ/mol, 4% of their mean size", "signs": "agree"}, "of_which_zero_point_kJ_mol": 11.6, "reaction_entropy_at_298_K_J_mol_K": -165.9, "ωB97M-V_reaction_free_energy_at_1_bar_kJ_mol": {"100 °C": -287.6, "200 °C": -271.2, "300 °C": -255.0, "400 °C": -239.0}, "paths": [{"whole_spin": "singlet", "tries": 104, "path": "The lowest found, which DFT didn't confirm whole, so it has no rate. A lower one may exist.", "stages": [{"no_saddle_in_DFT": "The potential has one between the reactants' complex and the product. DFT converged one from it, but its descents didn't reach those minima.", "electronic_energy_of_the_potentials_saddle_over_the_free_reactants_kJ_mol": {"ωB97M-V": -41.5, "PW6B95-D3(BJ)": -69.7, "PBE0-D3(BJ)": -75.6, "r²SCAN-D4": -101.1, "range": "59.6 kJ/mol, 83% of their mean size", "signs": "agree"}}]}], "run_times": ["search over shapes, conformers and spins, with the learned potential OrbMol-v2, 3 runs (2 to 23 atoms): 12 to 298 s each on 4 vCPUs (AMD EPYC).", "ωB97X-D3(BJ) relaxations and vibrations, and single points in four functionals, in PySCF (21 atoms): 5,896 s on 8 vCPUs (AMD EPYC).", "ωB97X-D3(BJ) relaxations and vibrations, and single points in four functionals, in PySCF (2 atoms): 15 s on 4 vCPUs (Intel Xeon).", "ωB97X-D3(BJ) relaxations and vibrations, and single points in four functionals, in PySCF (23 atoms): 7,350 s on 16 vCPUs (AMD EPYC).", "search for a reaction's path, with the learned potential OrbMol-v2 (23 atoms): 1,368 s on 16 vCPUs (AMD EPYC).", "a saddle search in PySCF, with no result as it passed its time limit: 60,004 s on 16 vCPUs (AMD EPYC).", "ωB97X-D3(BJ) saddle search and vibrations, and single points in four functionals, in PySCF (23 atoms): 49,795 s on 32 vCPUs (AMD EPYC).", "ωB97X-D3(BJ) relaxation of a complex, in PySCF (23 atoms): 3,602 s on 16 vCPUs (AMD EPYC)."]}